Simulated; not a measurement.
{"series": "Paramagnetic pairs with B on a site of Si in silicon, at the charge -1", "what_changes": "its partner (a small v is a vacancy)", "about": "These values are gathered from the members' own records, and the series may have further members that aren't given here. A pair of members is compared in the methods that have both. The methods disagree on it if two put it in opposite orders, each by more than any stated margin, and it's otherwise too close to tell if one is within that margin. Signs are counted likewise. A percentage is null where the mean size is within the margin. Agreement between methods doesn't show that they're right.", "quantities": [{"quantity": "the principal hyperfine coupling of ²⁹Si, for the shell and along the axis where it's largest in HSE06, in MHz", "methods_and_checks": ["These are calculated by DFT in VASP, in HSE06, a dielectric-dependent PBE0, r²SCAN and PBEsol, all at HSE06's static structure, with no spin–orbit coupling. Even in the hybrids, a small isotropic part can be off by tens of per cent or more for that reason, as each record's tests on radicals show. Each cell has one k-point. For the same spin density a coupling goes as 1/S. Against measured couplings, HSE06's median error in size was 7% for nuclei other than transition-metal guests' own, which passed our check, and 39% for those, which missed it: d³ and d⁵ ions were too small, and the d⁷ and d⁸ ions of Co, Ni and Cu too large."], "members": [{"member": "Al_Si, S = 1/2", "note": "its spin is spread widely. In PBEsol this coupling differs between the one k-point and a mesh by 16% of the larger.", "HSE06": -35.5, "DD-PBE0": -28.4, "r²SCAN": -34.4, "PBEsol": -24.4}, {"member": "Ga_Si, S = 1/2", "note": "its spin is spread widely. In PBEsol this coupling differs between the one k-point and a mesh by 17% of the larger.", "HSE06": -33.9, "DD-PBE0": -27.5, "r²SCAN": -33.4, "PBEsol": -23.5}, {"member": "In_Si, S = 1/2", "note": "In PBEsol this coupling differs between the one k-point and a mesh by 12% of the larger.", "HSE06": -45.7, "DD-PBE0": -39.8, "r²SCAN": -47.4, "PBEsol": -34.9}, {"member": "N_Si, S = 1/2", "note": "its one k-point may be rough. In PBEsol this coupling differs between the one k-point and a mesh by 12% of the larger.", "HSE06": -60.6, "DD-PBE0": -52.3, "r²SCAN": -57.2, "PBEsol": -40.5}, {"member": "v_Si, S = 1", "HSE06": -280.0, "DD-PBE0": -256.0, "r²SCAN": -286.0, "PBEsol": -232.0}], "agreement": {"margin": 1.0, "all methods": {"on_each_member's_sign": {"agree": 5, "disagree": 0}, "on_each_pair's_order": {"agree": 9, "disagree": 0, "too_close_to_tell": 1}}, "DD-PBE0 against HSE06": {"on_each_member's_sign": {"agree": 5, "disagree": 0}, "on_each_pair's_order": {"agree": 9, "disagree": 0, "too_close_to_tell": 1}, "mean_difference": 10.3, "mean_absolute_difference_as_percent_of_the_mean_size": 11.3, "mean_absolute_difference_in_changes_between_members_as_percent_of_their_mean_size": 7.4}, "r²SCAN against HSE06": {"on_each_member's_sign": {"agree": 5, "disagree": 0}, "on_each_pair's_order": {"agree": 9, "disagree": 0, "too_close_to_tell": 1}, "mean_difference": -0.54, "mean_absolute_difference_as_percent_of_the_mean_size": 2.8, "mean_absolute_difference_in_changes_between_members_as_percent_of_their_mean_size": 4.2}, "PBEsol against HSE06": {"on_each_member's_sign": {"agree": 5, "disagree": 0}, "on_each_pair's_order": {"agree": 9, "disagree": 0, "too_close_to_tell": 1}, "mean_difference": 20.1, "mean_absolute_difference_as_percent_of_the_mean_size": 22.0, "mean_absolute_difference_in_changes_between_members_as_percent_of_their_mean_size": 16.3}}}]}